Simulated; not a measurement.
{"series": "Vacancies, alone or with a guest, diffusing along the coincidence interface of B20 CoSi(001) with Ti(0001)", "what_changes": "the moving element", "about": "These values are gathered from the members' own records, and the series may have further members that aren't given here. A pair of members is compared in the methods that have both. The methods disagree on it if two put it in opposite orders, each by more than any stated margin, and it's otherwise too close to tell if one is within that margin. Signs are counted likewise. A percentage is null where the mean size is within the margin. Agreement between methods doesn't show that they're right.", "quantities": [{"quantity": "migration barrier in the easiest direction, in eV", "methods_and_checks": ["r²SCAN forms and saddles in the DFT code, from a learned potential's search, with the other methods as single points on those structures, scaled to their own lattices. They're at 0 K, with one defect in a small periodic cell. Each migration barrier counts from the lowest state in its own cell, so an interface that binds the mover can have a higher one than the crystal and still carry more. A migration barrier leaves out the cost of forming the defect. Antisites weren't sought beside a guest, while one of the host's own defects stands for any small group that was found with that atom less or more. Guests weren't tried inside the liner or cap. This sort missed its lab check, of activation energies along wires' interfaces. Differences between liners or caps were off by 0.39 eV, or 128% of their measured size. Real liners and caps are often amorphous, and ours are crystals."], "members": [{"member": "the Si vacancy", "note": "At the interface its lowest form is Co on Si and an empty site of Co, which in r²SCAN is 0.01 eV under the lowest listed one with no antisite. For the Si vacancy, at the interface: the host can rebuild around it into a structure that is 0.91 eV lower in r²SCAN, at the relaxations' settings. That was set aside, so its forms here are only metastable, and a route through rebuilt ones might have a lower top. For the Si vacancy, at the interface: in r²SCAN, the cell without the defect is magnetic, which may be an artefact. For the Si vacancy, at the interface: the final single point at its lowest form is magnetic, which lowers it by 0.27 eV in r²SCAN, and it wasn't relaxed in that state. For the Si vacancy, at the interface: the final single point at its highest point along [100] is magnetic, which lowers it by 0.33 eV in r²SCAN, and it wasn't relaxed in that state. For the Si vacancy, at the interface: its highest hop along [100] moves 4 atoms at once, by 7.3 Å in all, in a cell only 8.8 Å wide, so its barrier may depend on that width. r²SCAN gives CoSi moments here that are probably that functional's error, and which have moved its values at such interfaces by up to about 30%. So the other methods are the better guide.", "r²SCAN": 1.24, "PBEsol": 1.4, "RPBE": 1.22}, {"member": "the Co vacancy", "note": "For the Co vacancy, at the interface: the host can rebuild around it into a structure that is 0.66 eV lower in r²SCAN, at the relaxations' settings. That was set aside, so its forms here are only metastable, and a route through rebuilt ones might have a lower top. For the Co vacancy, at the interface: in r²SCAN, the cell without the defect is magnetic, which may be an artefact. For the Co vacancy, at the interface: the final single point at its lowest form is magnetic, which lowers it by 0.19 eV in r²SCAN, and it wasn't relaxed in that state. For the Co vacancy, at the interface: the final single point at its highest point along [100] is magnetic, which lowers it by 0.19 eV in r²SCAN, and it wasn't relaxed in that state. r²SCAN gives CoSi moments here that are probably that functional's error, and which have moved its values at such interfaces by up to about 30%. So the other methods are the better guide.", "r²SCAN": 2.57, "PBEsol": 2.61, "RPBE": 2.37}], "agreement": {"margin": 0.05, "all methods": {"on_each_member's_sign": {"agree": 2, "disagree": 0}, "on_each_pair's_order": {"agree": 1, "disagree": 0}}, "PBEsol against r²SCAN": {"on_each_member's_sign": {"agree": 2, "disagree": 0}, "on_each_pair's_order": {"agree": 1, "disagree": 0}, "mean_difference": 0.1, "mean_absolute_difference_as_percent_of_the_mean_size": 5.2, "mean_absolute_difference_in_changes_between_members_as_percent_of_their_mean_size": 9.0}, "RPBE against r²SCAN": {"on_each_member's_sign": {"agree": 2, "disagree": 0}, "on_each_pair's_order": {"agree": 1, "disagree": 0}, "mean_difference": -0.11, "mean_absolute_difference_as_percent_of_the_mean_size": 5.8, "mean_absolute_difference_in_changes_between_members_as_percent_of_their_mean_size": 13.5}}}, {"quantity": "segregation energy of the lowest state, in eV (negative where it's bound)", "methods_and_checks": ["r²SCAN forms and saddles in the DFT code, from a learned potential's search, with the other methods as single points on those structures, scaled to their own lattices. They're at 0 K, with one defect in a small periodic cell. Each migration barrier counts from the lowest state in its own cell, so an interface that binds the mover can have a higher one than the crystal and still carry more. A migration barrier leaves out the cost of forming the defect. Antisites weren't sought beside a guest, while one of the host's own defects stands for any small group that was found with that atom less or more. Guests weren't tried inside the liner or cap. This sort missed its lab check, of activation energies along wires' interfaces. Differences between liners or caps were off by 0.39 eV, or 128% of their measured size. Real liners and caps are often amorphous, and ours are crystals. "], "members": [{"member": "the Si vacancy", "note": "At the interface its lowest form is Co on Si and an empty site of Co, which in r²SCAN is 0.01 eV under the lowest listed one with no antisite. For the Si vacancy, at the interface: the host can rebuild around it into a structure that is 0.91 eV lower in r²SCAN, at the relaxations' settings. That was set aside, so its forms here are only metastable, and a route through rebuilt ones might have a lower top. For the Si vacancy, at the interface: in r²SCAN, the cell without the defect is magnetic, which may be an artefact. For the Si vacancy, at the interface: the final single point at its lowest form is magnetic, which lowers it by 0.27 eV in r²SCAN, and it wasn't relaxed in that state. For the Si vacancy, at the interface: the final single point at its highest point along [100] is magnetic, which lowers it by 0.33 eV in r²SCAN, and it wasn't relaxed in that state. For the Si vacancy, at the interface: its highest hop along [100] moves 4 atoms at once, by 7.3 Å in all, in a cell only 8.8 Å wide, so its barrier may depend on that width. For the Si vacancy, in the perfect crystal: the final single point at its lowest form is magnetic, which lowers it by 0.19 eV in r²SCAN, and it wasn't relaxed in that state. For the Si vacancy, in the perfect crystal: the final single point at its highest point in any direction is magnetic, which lowers it by 0.16 eV in r²SCAN, and it wasn't relaxed in that state. r²SCAN gives CoSi moments here that are probably that functional's error, and which have moved its values at such interfaces by up to about 30%. So the other methods are the better guide.", "r²SCAN": -0.56, "PBEsol": -0.91, "RPBE": -0.67}, {"member": "the Co vacancy", "note": "For the Co vacancy, at the interface: the host can rebuild around it into a structure that is 0.66 eV lower in r²SCAN, at the relaxations' settings. That was set aside, so its forms here are only metastable, and a route through rebuilt ones might have a lower top. For the Co vacancy, at the interface: in r²SCAN, the cell without the defect is magnetic, which may be an artefact. For the Co vacancy, at the interface: the final single point at its lowest form is magnetic, which lowers it by 0.19 eV in r²SCAN, and it wasn't relaxed in that state. For the Co vacancy, at the interface: the final single point at its highest point along [100] is magnetic, which lowers it by 0.19 eV in r²SCAN, and it wasn't relaxed in that state. For the Co vacancy, in the perfect crystal: the final single point at its highest point in any direction may be in another electronic state than the one that was relaxed, or differ by its mesh. Its largest force is 0.56 eV/Å. r²SCAN gives CoSi moments here that are probably that functional's error, and which have moved its values at such interfaces by up to about 30%. So the other methods are the better guide.", "r²SCAN": -0.32, "PBEsol": -0.41, "RPBE": -0.33}], "agreement": {"margin": 0.05, "all methods": {"on_each_member's_sign": {"agree": 2, "disagree": 0}, "on_each_pair's_order": {"agree": 1, "disagree": 0}}, "PBEsol against r²SCAN": {"on_each_member's_sign": {"agree": 2, "disagree": 0}, "on_each_pair's_order": {"agree": 1, "disagree": 0}, "mean_difference": -0.22, "mean_absolute_difference_as_percent_of_the_mean_size": 50.0, "mean_absolute_difference_in_changes_between_members_as_percent_of_their_mean_size": 108.3}, "RPBE against r²SCAN": {"on_each_member's_sign": {"agree": 2, "disagree": 0}, "on_each_pair's_order": {"agree": 1, "disagree": 0}, "mean_difference": -0.06, "mean_absolute_difference_as_percent_of_the_mean_size": 13.6, "mean_absolute_difference_in_changes_between_members_as_percent_of_their_mean_size": 41.7}}}, {"quantity": "migration barrier in the easiest direction less the perfect crystal's, in eV", "methods_and_checks": ["r²SCAN forms and saddles in the DFT code, from a learned potential's search, with the other methods as single points on those structures, scaled to their own lattices. They're at 0 K, with one defect in a small periodic cell. Each migration barrier counts from the lowest state in its own cell, so an interface that binds the mover can have a higher one than the crystal and still carry more. A migration barrier leaves out the cost of forming the defect. Antisites weren't sought beside a guest, while one of the host's own defects stands for any small group that was found with that atom less or more. Guests weren't tried inside the liner or cap. This sort missed its lab check, of activation energies along wires' interfaces. Differences between liners or caps were off by 0.39 eV, or 128% of their measured size. Real liners and caps are often amorphous, and ours are crystals."], "members": [{"member": "the Si vacancy", "note": "At the interface its lowest form is Co on Si and an empty site of Co, which in r²SCAN is 0.01 eV under the lowest listed one with no antisite. For the Si vacancy, at the interface: the host can rebuild around it into a structure that is 0.91 eV lower in r²SCAN, at the relaxations' settings. That was set aside, so its forms here are only metastable, and a route through rebuilt ones might have a lower top. For the Si vacancy, at the interface: in r²SCAN, the cell without the defect is magnetic, which may be an artefact. For the Si vacancy, at the interface: the final single point at its lowest form is magnetic, which lowers it by 0.27 eV in r²SCAN, and it wasn't relaxed in that state. For the Si vacancy, at the interface: the final single point at its highest point along [100] is magnetic, which lowers it by 0.33 eV in r²SCAN, and it wasn't relaxed in that state. For the Si vacancy, at the interface: its highest hop along [100] moves 4 atoms at once, by 7.3 Å in all, in a cell only 8.8 Å wide, so its barrier may depend on that width. For the Si vacancy, in the perfect crystal: the final single point at its lowest form is magnetic, which lowers it by 0.19 eV in r²SCAN, and it wasn't relaxed in that state. For the Si vacancy, in the perfect crystal: the final single point at its highest point in any direction is magnetic, which lowers it by 0.16 eV in r²SCAN, and it wasn't relaxed in that state. r²SCAN gives CoSi moments here that are probably that functional's error, and which have moved its values at such interfaces by up to about 30%. So the other methods are the better guide.", "r²SCAN": 0.17, "PBEsol": 0.37, "RPBE": 0.3}, {"member": "the Co vacancy", "note": "For the Co vacancy, at the interface: the host can rebuild around it into a structure that is 0.66 eV lower in r²SCAN, at the relaxations' settings. That was set aside, so its forms here are only metastable, and a route through rebuilt ones might have a lower top. For the Co vacancy, at the interface: in r²SCAN, the cell without the defect is magnetic, which may be an artefact. For the Co vacancy, at the interface: the final single point at its lowest form is magnetic, which lowers it by 0.19 eV in r²SCAN, and it wasn't relaxed in that state. For the Co vacancy, at the interface: the final single point at its highest point along [100] is magnetic, which lowers it by 0.19 eV in r²SCAN, and it wasn't relaxed in that state. For the Co vacancy, in the perfect crystal: the final single point at its highest point in any direction may be in another electronic state than the one that was relaxed, or differ by its mesh. Its largest force is 0.56 eV/Å. r²SCAN gives CoSi moments here that are probably that functional's error, and which have moved its values at such interfaces by up to about 30%. So the other methods are the better guide.", "r²SCAN": -0.82, "PBEsol": -0.69, "RPBE": -0.65}], "agreement": {"margin": 0.05, "all methods": {"on_each_member's_sign": {"agree": 2, "disagree": 0}, "on_each_pair's_order": {"agree": 1, "disagree": 0}}, "PBEsol against r²SCAN": {"on_each_member's_sign": {"agree": 2, "disagree": 0}, "on_each_pair's_order": {"agree": 1, "disagree": 0}, "mean_difference": 0.165, "mean_absolute_difference_as_percent_of_the_mean_size": 33.3, "mean_absolute_difference_in_changes_between_members_as_percent_of_their_mean_size": 7.1}, "RPBE against r²SCAN": {"on_each_member's_sign": {"agree": 2, "disagree": 0}, "on_each_pair's_order": {"agree": 1, "disagree": 0}, "mean_difference": 0.15, "mean_absolute_difference_as_percent_of_the_mean_size": 30.3, "mean_absolute_difference_in_changes_between_members_as_percent_of_their_mean_size": 4.0}}}, {"quantity": "activation energy of that mover's dilute flux in the easiest direction less the perfect crystal's, in eV (with the segregation energy counted)", "methods_and_checks": ["r²SCAN forms and saddles in the DFT code, from a learned potential's search, with the other methods as single points on those structures, scaled to their own lattices. They're at 0 K, with one defect in a small periodic cell. Each migration barrier counts from the lowest state in its own cell, so an interface that binds the mover can have a higher one than the crystal and still carry more. A migration barrier leaves out the cost of forming the defect. Antisites weren't sought beside a guest, while one of the host's own defects stands for any small group that was found with that atom less or more. Guests weren't tried inside the liner or cap. This sort missed its lab check, of activation energies along wires' interfaces. Differences between liners or caps were off by 0.39 eV, or 128% of their measured size. Real liners and caps are often amorphous, and ours are crystals. "], "members": [{"member": "the Si vacancy", "note": "At the interface its lowest form is Co on Si and an empty site of Co, which in r²SCAN is 0.01 eV under the lowest listed one with no antisite. For the Si vacancy, at the interface: the host can rebuild around it into a structure that is 0.91 eV lower in r²SCAN, at the relaxations' settings. That was set aside, so its forms here are only metastable, and a route through rebuilt ones might have a lower top. For the Si vacancy, at the interface: in r²SCAN, the cell without the defect is magnetic, which may be an artefact. For the Si vacancy, at the interface: the final single point at its lowest form is magnetic, which lowers it by 0.27 eV in r²SCAN, and it wasn't relaxed in that state. For the Si vacancy, at the interface: the final single point at its highest point along [100] is magnetic, which lowers it by 0.33 eV in r²SCAN, and it wasn't relaxed in that state. For the Si vacancy, at the interface: its highest hop along [100] moves 4 atoms at once, by 7.3 Å in all, in a cell only 8.8 Å wide, so its barrier may depend on that width. For the Si vacancy, in the perfect crystal: the final single point at its lowest form is magnetic, which lowers it by 0.19 eV in r²SCAN, and it wasn't relaxed in that state. For the Si vacancy, in the perfect crystal: the final single point at its highest point in any direction is magnetic, which lowers it by 0.16 eV in r²SCAN, and it wasn't relaxed in that state. r²SCAN gives CoSi moments here that are probably that functional's error, and which have moved its values at such interfaces by up to about 30%. So the other methods are the better guide.", "r²SCAN": -0.39, "PBEsol": -0.54, "RPBE": -0.36}, {"member": "the Co vacancy", "note": "For the Co vacancy, at the interface: the host can rebuild around it into a structure that is 0.66 eV lower in r²SCAN, at the relaxations' settings. That was set aside, so its forms here are only metastable, and a route through rebuilt ones might have a lower top. For the Co vacancy, at the interface: in r²SCAN, the cell without the defect is magnetic, which may be an artefact. For the Co vacancy, at the interface: the final single point at its lowest form is magnetic, which lowers it by 0.19 eV in r²SCAN, and it wasn't relaxed in that state. For the Co vacancy, at the interface: the final single point at its highest point along [100] is magnetic, which lowers it by 0.19 eV in r²SCAN, and it wasn't relaxed in that state. For the Co vacancy, in the perfect crystal: the final single point at its highest point in any direction may be in another electronic state than the one that was relaxed, or differ by its mesh. Its largest force is 0.56 eV/Å. r²SCAN gives CoSi moments here that are probably that functional's error, and which have moved its values at such interfaces by up to about 30%. So the other methods are the better guide.", "r²SCAN": -1.14, "PBEsol": -1.1, "RPBE": -0.98}], "agreement": {"margin": 0.05, "all methods": {"on_each_member's_sign": {"agree": 2, "disagree": 0}, "on_each_pair's_order": {"agree": 1, "disagree": 0}}, "PBEsol against r²SCAN": {"on_each_member's_sign": {"agree": 2, "disagree": 0}, "on_each_pair's_order": {"agree": 1, "disagree": 0}, "mean_difference": -0.055, "mean_absolute_difference_as_percent_of_the_mean_size": 12.4, "mean_absolute_difference_in_changes_between_members_as_percent_of_their_mean_size": 25.3}, "RPBE against r²SCAN": {"on_each_member's_sign": {"agree": 2, "disagree": 0}, "on_each_pair's_order": {"agree": 1, "disagree": 0}, "mean_difference": 0.095, "mean_absolute_difference_as_percent_of_the_mean_size": 12.4, "mean_absolute_difference_in_changes_between_members_as_percent_of_their_mean_size": 17.3}}}]}